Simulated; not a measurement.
{"series": "Diffusion of As in place of Si, with one Si vacancy, along grain boundaries of NiSi2 (fluorite)", "what_changes": "the boundary", "about": "These values are gathered from the members' own records, and the series may have further members that aren't given here. A pair of members is compared in the methods that have both. The methods disagree on it if two put it in opposite orders, each by more than any stated margin, and it's otherwise too close to tell if one is within that margin. Signs are counted likewise. A percentage is null where the mean size is within the margin. Agreement between methods doesn't show that they're right.", "quantities": [{"quantity": "migration barrier in the easiest direction, in eV", "methods_and_checks": ["r²SCAN forms and saddles in the DFT code, from a learned potential's search, with the other methods as single points on those structures, scaled to their own lattices. They're at 0 K, with one defect in a small periodic cell. Each migration barrier counts from the lowest state in its own cell, so a boundary that binds the mover can have a higher one than the crystal and still carry more. A migration barrier leaves out the cost of forming the defect. Antisites weren't sought beside a guest, while one of the host's own defects stands for any small group that was found with that atom less or more. Too few measurements could be compared to pass or fail our migration barriers in conducting compounds. The mean error of r²SCAN was 1.56 eV for 3 loosely measured activation energies of guests in films of TiN (205% of their size, with all of ours too high). Such measurements disagree widely, and a film may have open gaps between its grains. "], "members": [{"member": "Σ3 (111)[1-10] symmetric tilt boundary", "r²SCAN": 2.01, "PBEsol": 1.69, "RPBE": 1.49}, {"member": "Σ11 (113)[1-10] symmetric tilt boundary", "r²SCAN": 1.61, "PBEsol": 1.54, "RPBE": 1.46}, {"member": "Σ5 (310)[001] symmetric tilt boundary", "note": "At the boundary a lone Si vacancy's lowest form has antisites in r²SCAN. Those weren't sought systematically beside the guest, so the pair may be only metastable, and its values don't compare with that vacancy's.", "r²SCAN": 1.69, "PBEsol": 1.48, "RPBE": 1.45}, {"member": "Σ5 (210)[001] symmetric tilt boundary", "r²SCAN": 1.43, "PBEsol": 1.34, "RPBE": 1.23}], "agreement": {"margin": 0.05, "all methods": {"on_each_member's_sign": {"agree": 4, "disagree": 0}, "on_each_pair's_order": {"agree": 3, "disagree": 1, "too_close_to_tell": 2}}, "PBEsol against r²SCAN": {"on_each_member's_sign": {"agree": 4, "disagree": 0}, "on_each_pair's_order": {"agree": 5, "disagree": 1}, "mean_difference": -0.172, "mean_absolute_difference_as_percent_of_the_mean_size": 10.2, "mean_absolute_difference_in_changes_between_members_as_percent_of_their_mean_size": 47.8}, "RPBE against r²SCAN": {"on_each_member's_sign": {"agree": 4, "disagree": 0}, "on_each_pair's_order": {"agree": 3, "disagree": 0, "too_close_to_tell": 3}, "mean_difference": -0.277, "mean_absolute_difference_as_percent_of_the_mean_size": 16.5, "mean_absolute_difference_in_changes_between_members_as_percent_of_their_mean_size": 63.2}}}, {"quantity": "segregation energy of the lowest state, in eV (negative where it's bound)", "methods_and_checks": ["r²SCAN forms and saddles in the DFT code, from a learned potential's search, with the other methods as single points on those structures, scaled to their own lattices. They're at 0 K, with one defect in a small periodic cell. Each migration barrier counts from the lowest state in its own cell, so a boundary that binds the mover can have a higher one than the crystal and still carry more. A migration barrier leaves out the cost of forming the defect. Antisites weren't sought beside a guest, while one of the host's own defects stands for any small group that was found with that atom less or more. Too few measurements could be compared to pass or fail our migration barriers in conducting compounds. The mean error of r²SCAN was 1.56 eV for 3 loosely measured activation energies of guests in films of TiN (205% of their size, with all of ours too high). Such measurements disagree widely, and a film may have open gaps between its grains. "], "members": [{"member": "Σ3 (111)[1-10] symmetric tilt boundary", "r²SCAN": 0.35, "PBEsol": 0.25, "RPBE": 0.11}, {"member": "Σ11 (113)[1-10] symmetric tilt boundary", "r²SCAN": -0.8, "PBEsol": -0.9, "RPBE": -0.94}, {"member": "Σ5 (310)[001] symmetric tilt boundary", "note": "At the boundary a lone Si vacancy's lowest form has antisites in r²SCAN. Those weren't sought systematically beside the guest, so the pair may be only metastable, and its values don't compare with that vacancy's."}, {"member": "Σ5 (210)[001] symmetric tilt boundary", "r²SCAN": -0.53, "PBEsol": -0.52, "RPBE": -0.57}]}, {"quantity": "migration barrier in the easiest direction less the perfect crystal's, in eV", "methods_and_checks": ["r²SCAN forms and saddles in the DFT code, from a learned potential's search, with the other methods as single points on those structures, scaled to their own lattices. They're at 0 K, with one defect in a small periodic cell. Each migration barrier counts from the lowest state in its own cell, so a boundary that binds the mover can have a higher one than the crystal and still carry more. A migration barrier leaves out the cost of forming the defect. Antisites weren't sought beside a guest, while one of the host's own defects stands for any small group that was found with that atom less or more. Too few measurements could be compared to pass or fail our migration barriers in conducting compounds. The mean error of r²SCAN was 1.56 eV for 3 loosely measured activation energies of guests in films of TiN (205% of their size, with all of ours too high). Such measurements disagree widely, and a film may have open gaps between its grains. "], "members": [{"member": "Σ3 (111)[1-10] symmetric tilt boundary", "r²SCAN": 0.52, "PBEsol": 0.35, "RPBE": 0.2}, {"member": "Σ11 (113)[1-10] symmetric tilt boundary", "r²SCAN": 0.13, "PBEsol": 0.21, "RPBE": 0.17}, {"member": "Σ5 (310)[001] symmetric tilt boundary", "note": "At the boundary a lone Si vacancy's lowest form has antisites in r²SCAN. Those weren't sought systematically beside the guest, so the pair may be only metastable, and its values don't compare with that vacancy's.", "r²SCAN": 0.21, "PBEsol": 0.15, "RPBE": 0.16}, {"member": "Σ5 (210)[001] symmetric tilt boundary", "r²SCAN": -0.06, "PBEsol": 0.0, "RPBE": -0.06}], "agreement": {"margin": 0.05, "all methods": {"on_each_member's_sign": {"agree": 3, "disagree": 0, "too_close_to_tell": 1}, "on_each_pair's_order": {"agree": 3, "disagree": 1, "too_close_to_tell": 2}}, "PBEsol against r²SCAN": {"on_each_member's_sign": {"agree": 3, "disagree": 0, "too_close_to_tell": 1}, "on_each_pair's_order": {"agree": 5, "disagree": 1}, "mean_difference": -0.0225, "mean_absolute_difference_as_percent_of_the_mean_size": 40.2, "mean_absolute_difference_in_changes_between_members_as_percent_of_their_mean_size": 47.8}, "RPBE against r²SCAN": {"on_each_member's_sign": {"agree": 4, "disagree": 0}, "on_each_pair's_order": {"agree": 3, "disagree": 0, "too_close_to_tell": 3}, "mean_difference": -0.0825, "mean_absolute_difference_as_percent_of_the_mean_size": 44.6, "mean_absolute_difference_in_changes_between_members_as_percent_of_their_mean_size": 62.1}}}, {"quantity": "activation energy of that mover's dilute flux in the easiest direction less the perfect crystal's, in eV (with the segregation energy counted)", "methods_and_checks": ["r²SCAN forms and saddles in the DFT code, from a learned potential's search, with the other methods as single points on those structures, scaled to their own lattices. They're at 0 K, with one defect in a small periodic cell. Each migration barrier counts from the lowest state in its own cell, so a boundary that binds the mover can have a higher one than the crystal and still carry more. A migration barrier leaves out the cost of forming the defect. Antisites weren't sought beside a guest, while one of the host's own defects stands for any small group that was found with that atom less or more. Too few measurements could be compared to pass or fail our migration barriers in conducting compounds. The mean error of r²SCAN was 1.56 eV for 3 loosely measured activation energies of guests in films of TiN (205% of their size, with all of ours too high). Such measurements disagree widely, and a film may have open gaps between its grains. "], "members": [{"member": "Σ3 (111)[1-10] symmetric tilt boundary", "r²SCAN": 0.87, "PBEsol": 0.6, "RPBE": 0.31}, {"member": "Σ11 (113)[1-10] symmetric tilt boundary", "r²SCAN": -0.68, "PBEsol": -0.7, "RPBE": -0.77}, {"member": "Σ5 (310)[001] symmetric tilt boundary", "note": "At the boundary a lone Si vacancy's lowest form has antisites in r²SCAN. Those weren't sought systematically beside the guest, so the pair may be only metastable, and its values don't compare with that vacancy's."}, {"member": "Σ5 (210)[001] symmetric tilt boundary", "r²SCAN": -0.59, "PBEsol": -0.52, "RPBE": -0.63}]}]}